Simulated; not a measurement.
{"formula": "Y2Se2S", "space_group": "Cmcm", "property": "Seebeck coefficient against doping and temperature", "of": {"carriers": "holes"}, "method": {"name": "Boltzmann equation at a constant relaxation time, on r²SCAN's bands with spin–orbit coupling", "program": "The DFT code and BoltzTraP2 26.3.1", "known_error": "In our tests on 18 doped crystals with gaps under 1 eV in r²SCAN, it missed 76 measured coefficients by 24 μV/K in the median, and nine in ten by under 100. Our checks add no k-points between the lines that a note describes, so a value can occasionally be off by several times what they show, above all where many bands cross near an edge, as in a supercell."}, "notes": ["Each mass is that of one parabolic band with as many holes and the same conductivity or Seebeck coefficient. Those are of the holes alone, and count the undoped crystal's own among them.", "The values without an axis are for grains of all orientations side by side.", "While one sign of carrier conducts, the coefficient depends on how the relaxation time changes with energy, and not on its length. The second set of values has scattering in proportion to the density of states, which in doped crystals missed measurements by more, nearly always falling short, and sometimes had the wrong sign.", "The highest power factor is sought among the dopings of 10¹⁷ to 10²¹ per cm³ that give the coefficient the carriers' own sign, and leave the Fermi level within 0.5 eV of the gap.", "Doping only moves the Fermi level in the static crystal's bands, which is crude at 10²¹ per cm³. Phonon drag and polarons are left out, and whether the crystal can be so doped or so heated isn't calculated."], "caution": "Some of these results are doubtful; see the notes after them.", "structure": {"cell": {"a": 3.969, "b": 13.076, "c": 9.535}, "sites": [["Y", "4a", 0, 0, 0], ["Y", "4c", 0, 0.2622, 0.25], ["Se", "8f", 0, 0.3521, 0.5669], ["S", "4c", 0, 0.9044, 0.25]], "relaxed_in": "r²SCAN", "starting_structure": "a guess, made by putting other elements into another crystal's structure, and relaxing or resizing it with learned potentials"}, "values": {"net_doping_per_cm3": [1e+18, 1e+19, 1e+20, 1e+21], "seebeck_coefficient_microvolt_per_K": {"300 K": [432, 241, 90, 25], "600 K": [532, 336, 159, 54], "900 K": [506, 396, 211, 82]}, "seebeck_coefficient_with_scattering_by_density_of_states_microvolt_per_K": {"300 K": [376, 187, 49, -5], "600 K": [468, 273, 101, -4], "900 K": [420, 325, 142, 7]}, "seebeck_coefficient_by_axis_microvolt_per_K": {"a": {"300 K": [427, 236, 88, 33], "600 K": [530, 335, 160, 71], "900 K": [422, 401, 220, 106]}, "b": {"300 K": [432, 241, 91, 30], "600 K": [535, 339, 163, 62], "900 K": [477, 402, 218, 90]}, "c": {"300 K": [434, 242, 90, 21], "600 K": [532, 336, 156, 43], "900 K": [548, 392, 205, 69]}}, "conductivity_over_relaxation_time_1e18_per_ohm_m_s": {"300 K": [0.048, 0.47, 4.2, 27], "600 K": [0.043, 0.42, 3.9, 26], "900 K": [0.042, 0.37, 3.5, 24]}, "conductivity_over_relaxation_time_by_axis_1e18_per_ohm_m_s": {"a": {"300 K": [0.029, 0.28, 2.4, 17], "600 K": [0.025, 0.25, 2.2, 17], "900 K": [0.027, 0.22, 2.1, 17]}, "b": {"300 K": [0.029, 0.29, 2.6, 19], "600 K": [0.026, 0.26, 2.4, 18], "900 K": [0.027, 0.23, 2.2, 17]}, "c": {"300 K": [0.086, 0.85, 7.7, 45], "600 K": [0.077, 0.76, 7.0, 43], "900 K": [0.073, 0.67, 6.3, 39]}}, "undoped_seebeck_coefficient_microvolt_per_K": {"600 K": -36, "900 K": -52}, "undoped_seebeck_coefficient_with_scattering_by_density_of_states_microvolt_per_K": {"600 K": -132, "900 K": -144}, "undoped_seebeck_coefficient_by_axis_microvolt_per_K": {"a": {"600 K": -393, "900 K": -308}, "b": {"600 K": -219, "900 K": -178}, "c": {"600 K": 345, "900 K": 232}}, "undoped_conductivity_over_relaxation_time_1e18_per_ohm_m_s": {"600 K": 0.00064, "900 K": 0.02}, "undoped_conductivity_over_relaxation_time_by_axis_1e18_per_ohm_m_s": {"a": {"600 K": 0.00061, "900 K": 0.02}, "b": {"600 K": 0.00049, "900 K": 0.016}, "c": {"600 K": 0.00081, "900 K": 0.025}}, "undoped_carriers_of_each_sign_per_cm3": {"600 K": 7100000000000000.0, "900 K": 2.4e+17}, "fermi_level_below_the_valence_band_top_eV": {"300 K": [-0.06, 0.0, 0.11, 0.4], "600 K": [-0.19, -0.07, 0.08, 0.39], "900 K": [-0.34, -0.16, 0.04, 0.36]}, "conductivity_mass_in_electron_masses": {"300 K": [0.58, 0.59, 0.67, 1.0], "600 K": [0.66, 0.67, 0.72, 1.1], "900 K": [0.75, 0.75, 0.8, 1.2]}, "seebeck_mass_in_electron_masses": {"300 K": [0.62, 0.63, 0.68, 0.85], "600 K": [0.67, 0.68, 0.71, 0.91], "900 K": [0.73, 0.73, 0.76, 0.96]}, "highest_power_factor_over_relaxation_time_1e10_W_per_m_K2_s": {"300 K": 3.6, "600 K": 10, "900 K": 18}, "doping_at_that_power_factor_per_cm3": {"300 K": 5e+19, "600 K": 2e+20, "900 K": 3e+20}, "seebeck_coefficient_at_that_power_factor_microvolt_per_K": {"300 K": 129, "600 K": 132, "900 K": 134}, "gap_of_these_bands_eV": 0.88}, "ground_state": {"method": "r²SCAN", "program": "dft", "energy_above_hull_meV_per_atom": 13, "magnetic_order": "none"}, "notes_on_the_results": {"notes": ["The undoped crystal's own electrons and holes change the coefficient by 10 μV/K or more up to 10¹⁸ per cm³ at 900 K, and the second set's often at heavier doping and lower temperature too. Those values hang on the gap, and on giving electrons and holes the same relaxation time. r²SCAN usually makes a gap too narrow. HSE06 gives these bands a gap of 1.27 eV.", "The bands have a gap of 0.88 eV, against a gap of 0.91 eV without spin–orbit coupling.", "Within 0.3 eV of their top, the valence bands have maxima at Γ (one valley).", "The sums count the calculated bands' states within 1.2 eV of the band edges, with BoltzTraP2's limit on the Fermi function's argument (fd._FD_XMAX) set to 60. For the second set, our script finds the mean squared velocity at each energy in bins of 0.005 meV, on up to eight randomly shifted k-meshes.", "BoltzTraP2 interpolated the bands from 711 k-points that symmetry leaves distinct, and misses further points near the edges by about 1 meV. The crystal's lattice planes lie up to 9.5 Å apart, so each k-point near a band edge was put on a line of 16 across the zone, at right angles to those planes. As a check, the sums were repeated with lines of half as many, and with a Fourier series that is smoother from one line to the next, each time with other random shifts. That changes the given tables of Seebeck coefficients and conductivities by 1% or less, with a coefficient's size taken as at least 86 μV/K and at most 500.", "The undoped values hang on the gap, and the coefficient above all on the assumption that electrons and holes have the same relaxation time. At 600 K they hold only for a perfect crystal, since a real one's defects can outnumber so few carriers. At 300 K so few carriers cross the gap that they aren't given.", "The remaining notes are on the crystal's structure and ground state.", "At its size, the gap in r²SCAN is typically 20 to 40% too narrow, by our tests, and can be under half the real one."]}, "run_times": {"this_property": ["r²SCAN+SOC single point with band energies, 3 runs (10 atoms, 96 k-points): from 11 s (bands at 42 k-points) to 28 s (bands at 48 k-points) on 16 vCPUs, summing to 63 s.", "r²SCAN+SOC single point with band energies, 3 runs (10 atoms, 96 k-points): from 63 s to 81 s (both of those: bands at 193 k-points) on 16 vCPUs (Intel Xeon), summing to 3.8 min.", "BoltzTraP2, band interpolation and Boltzmann transport, 3 runs (10 atoms, 7 bands): from 12 s to 17 s (both of those: 711 irreducible k-points) on 4 vCPUs (AMD EPYC), summing to 41 s.", "BoltzTraP2, band interpolation and search for valleys (10 atoms, 7 bands, 137 irreducible k-points): 2 s on 4 vCPUs (AMD EPYC).", "Together these used 80 vCPU-minutes."]}}